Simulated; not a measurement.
{"formula": "Fr2UO2S2", "space_group": "C2/m", "property": "Bader charges", "method": {"name": "r²SCAN+rVV10, with Bader's analysis of the density", "program": "our DFT code", "known_error": "In our tests on over 100 crystals, our DFT code's and VASP's mean charges of an element differed by 0.01 e in the median, and by about 0.3 e at most, in perchlorates, where our DFT code's match a calculation with all the electrons."}, "notes": ["A Bader charge is not an oxidation state: in a salt it's usually smaller, and in an alloy it also counts how the atoms share the space.", "Our own script averages the atoms' charges, and gives any maximum of the density on a bond between two like atoms of a non-metal or metalloid to those atoms.", "The values leave out spin–orbit coupling.", "The remaining notes are on the crystal's structure and ground state.", "Nearly all the compounds of Fr from which the hull is built are copies of like elements' compounds, so a missing competing phase is likelier than usual.", "The gap in r²SCAN+rVV10 is typically 20 to 30% too narrow, by our tests.", "With spin–orbit coupling a gap in r²SCAN+rVV10 is usually too narrow, so it needn't be nearer the real one than the gap without."], "values": {"mean_charges_e": {"Fr": 0.85, "U": 2.66, "O": -1.04, "S": -1.15}, "mean_basin_volumes_Å3": {"Fr": 40.3, "U": 16.6, "O": 16.5, "S": 33.4}}, "structure": {"cell": {"a": 13.663, "b": 4.139, "c": 7.924, "beta": 118.46}, "sites": [["Fr", "4i", 0.1751, 0, 0.686], ["U", "2a", 0, 0, 0], ["O", "4i", 0.1468, 0, 0.0607], ["S", "4i", 0.4617, 0, 0.7512]], "relaxed_in": "r²SCAN+rVV10", "starting_structure": "a guess, made by putting other elements into another crystal's structure, with its cell estimated from like compounds, by learned potentials and a fit to DFT's volumes"}, "ground_state": {"method": "r²SCAN+rVV10", "program": "our DFT code", "energy_above_hull_meV_per_atom": 0, "magnetic_order": "none"}, "run_times": {"this_property": ["Our DFT code, r²SCAN+rVV10 single point with Bader charges (7 atoms, 189 k-points): 59 s on 4 vCPUs (Intel Xeon)."]}}